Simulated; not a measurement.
{"reaction": "Al(CH3)3 + SiCl(OSiH3)3 → Al(CH3)2Cl + Si(CH3)(OSiH3)3", "site": "SiCl(OSiH3)3 stands for a chloride. The surface is silica.", "what": "Exchange. It breaks Al–C and Si–Cl, and makes Al–Cl and Si–C.", "about": "In area-selective deposition, unwanted growth often starts at a few sites or flaws of the surface that should stay bare. This is one first reaction at such a site, of a precursor, a fragment of one, an inhibitor, a co-reactant or a by-product. The second reactant is a small molecule that stands for one site of a surface, and its other groups only cap the bonds that would go on into the solid. It's free in the gas, so it lacks the solid's stiffness, crowding and neighbouring sites, and a cap that bends round and binds can set a value or a trend. Each molecule is taken as a monomer, though some dimerise, as many of Al's do. The entropies and rates are those of two free molecules, so they don't give a chance of sticking to a surface. The reaction was listed by rule, so the same pair may react faster in another way, and its molecules may never have been made. A complex may be held by a cap, and needn't be the lowest. Formulas show which atoms were joined at the start, and no multiple bonds.", "method": {"program": "PySCF 2.15.1, in Gaussian basis sets with density fitting. Elements beyond Kr have scalar-relativistic core potentials, and lighter ones no relativity.", "search": "The learned potential OrbMol-v2 searched each molecule's shapes, conformers and spins. It sought the path from random guesses with the bonds half made, and by drawing the free molecules together, and followed each saddle down on both sides. Isomers of one complex are taken to interconvert freely.", "structures": "The lowest few forms of each molecule and the lowest path's saddles were relaxed in ωB97X-D3(BJ), in def2-TZVP with def2-SVP on C and H. So were that path's intermediates, and the reactants' complex and the deepest one where the potential binds them by over 34 kJ/mol, in one whole spin. That functional also gave the harmonic vibrations (by finite differences), the dipoles, the Mayer bond orders and the Hirshfeld charges, whose free atoms are spherical, spin-restricted Hartree–Fock ones.", "energies": "Single points on those structures in def2-TZVPD, with no counterpoise correction. ωB97M-V is the main method, and each molecule has the spin that is lowest in it. Open shells are unrestricted, and so is a singlet saddle, pair's complex or molecule with a partly filled d shell, where ωB97X-D3(BJ) finds that lower. Those states were tested for stability only in that functional, from which the others start. The d⁰ molecules of Cr, Ru and Os were tested too, unless a doubt says otherwise, but are taken as open shells only where all four functionals prefer that by 8 kJ/mol or more, since exact exchange favours it. Other singlet molecules are restricted and untested. r²SCAN has no exact exchange, and usually puts barriers too low. Spin–orbit coupling is left out, but for the levels of free O, OH and halogen atoms, which are from separate first-order PBE0 runs in our DFT code.", "CCSD(T)": "On restricted Hartree–Fock orbitals with a frozen core, in def2-TZVPP, plus MP2's change on going to def2-QZVPP. It isn't extrapolated to a complete basis. Transition metals' outer s and p shells, and the d shells of Ga to Br and In to I, are correlated in these valence bases with no counterpoise correction, which overbinds their saddles and complexes (by up to 26 kJ/mol, or 39%, in a few tests in MP2).", "thermal_terms": "Ideal gases at 1 bar, of rigid rotors with unscaled harmonic vibrations, each in one conformer. The entropy of modes under about 100 cm⁻¹ is damped by Grimme's formula. All the methods share these terms.", "rates": "Transition-state theory from the free reactants over each saddle, with Eckart's tunnelling. That is in series with their meeting, as hard spheres 5 Å across, and with the products' parting, by detailed balance with such a meeting (or for a single product, with its falling apart at kT/h). They're forward rates, in the limit of high pressure, with any complex in a steady state. An error of 10 kJ/mol changes one eightfold at 300 °C. The shared entropies' error can be tenfold too, and isn't in the spread."}, "known_errors": ["Against measurements on small molecules, ωB97M-V missed three of our five marks. Its reaction enthalpies are off by 7 kJ/mol on average (8%) in 27 cases with no transition metal, which passed, and by 20 (24%) in 14 with one, which missed. Its 16 rates of abstraction are off threefold on average, which passed. Its 12 other rates are off twentyfold, and their changes between like cases by 106%, which missed. The worst are its only two of transition metals: Ti(NMe2)4 with NH3 is ten million times too slow, for no known reason, and Fe(CO)4 with H2, which changes spin, 20,000 times too fast. Its 20 activation energies are off by 7 kJ/mol (42%), which missed. In that order CCSD(T), which lacks that Ti case, is off by 6%, 16%, elevenfold, eightfold and 21%. Four more cases have no calculated rate. Nearly all the rates are of silanes and germanes, and none is of Mo, W, Ru, Rh or Ir, nor of an exchange between centres, a silylation, an addition to an oxo or a transfer of O.", "In 47 random cases with a rate, most of them small, a separate search from other random starts gave one over ten times higher in 1 (2%), by 300,000 times, and over ten times lower in 2.", "DFT refines only the potential's lowest saddle for a stage, unless that fails. ", "No site's model was checked against a measurement on a surface. So a small difference between two sites may be chance."], "molecules": {"Al(CH3)3": {"spin": "singlet", "reacting_bonds": ["Al–C 1.96 Å, order 1.05"], "dipole_D": 0.01, "symmetry_number": 6}, "SiCl(OSiH3)3": {"spin": "singlet", "reacting_bonds": ["Si–Cl 2.06 Å, order 1.12"], "charges_e": ["Si +0.57"], "dipole_D": 0.12, "symmetry_number": 3}, "Al(CH3)2Cl": {"spin": "singlet", "reacting_bonds": ["Al–Cl 2.11 Å, order 1.14"], "charges_e": ["Al +0.58"], "dipole_D": 2.18, "symmetry_number": 2}, "Si(CH3)(OSiH3)3": {"spin": "singlet", "reacting_bonds": ["Si–C 1.84 Å, order 1.22"], "charges_e": ["Si +0.57"], "dipole_D": 0.15, "symmetry_number": 3}}, "reaction_enthalpy_at_298_K_kJ_mol": {"ωB97M-V": -82.6, "PW6B95-D3(BJ)": -85.0, "PBE0-D3(BJ)": -83.0, "r²SCAN-D4": -82.6, "CCSD(T)": -81.4, "range": "3.6 kJ/mol, 4% of their mean size", "signs": "agree"}, "of_which_zero_point_kJ_mol": 6.0, "reaction_entropy_at_298_K_J_mol_K": -13.3, "ωB97M-V_reaction_free_energy_at_1_bar_kJ_mol": {"100 °C": -78.5, "200 °C": -78.5, "300 °C": -78.6, "400 °C": -78.8}, "paths": [{"whole_spin": "singlet", "tries": 224, "path": "The lowest found. A lower one may exist.", "stages": [{"saddle_between": "the reactants' complex and the products' complex, by descents on the potential, whose saddle is like this one", "imaginary_mode_cm-1": "122i", "enthalpy_over_the_free_reactants_at_298_K_kJ_mol": {"ωB97M-V": 64.8, "PW6B95-D3(BJ)": 55.8, "PBE0-D3(BJ)": 58.6, "r²SCAN-D4": 61.3, "range": "9.0 kJ/mol, 15% of their mean size", "signs": "agree"}, "of_which_zero_point_kJ_mol": 11.5, "entropy_at_298_K_J_mol_K": -227.2, "parting": ["Al–C 2.06 Å, order 0.67", "Si–Cl 2.22 Å, order 0.70"], "forming": ["Al–Cl 2.32 Å, order 0.54", "Si–C 2.25 Å, order 0.52"], "other_bonds_between_the_two": ["Al–Si 2.88 Å, order 0.14"], "charge_on_the_first_reactants_atoms_e": 0.03, "structure_Å": "Al 0.00 0.00 0.00; C 1.94 0.12 0.10; H 2.35 0.89 -0.58; H 2.28 0.39 1.12; H 2.42 -0.83 -0.17; C -0.76 -1.42 -1.28; H -1.82 -1.48 -1.03; H -0.19 -2.00 -0.52; H -0.58 -2.05 -2.16; C -1.18 0.02 1.55; H -1.02 -0.86 2.19; H -0.99 0.91 2.18; H -2.25 0.03 1.27; Si -2.48 -0.04 -4.89; H -2.88 1.39 -4.84; H -3.69 -0.88 -4.98; H -1.62 -0.28 -6.07; O -1.71 -0.49 -3.50; Si -0.34 0.14 -2.86; Cl -0.72 1.73 -1.37; O -0.06 1.30 -4.04; Si -0.06 2.90 -4.36; H 0.12 3.06 -5.83; H 1.06 3.58 -3.65; H -1.34 3.53 -3.95; O 1.14 -0.54 -2.91; Si 2.50 -0.01 -3.70; H 3.61 -0.89 -3.25; H 2.81 1.39 -3.32; H 2.34 -0.12 -5.17"}], "lowest_complexes_found": [{"what": "the products' complex", "enthalpy_over_the_free_reactants_at_298_K_kJ_mol": {"ωB97M-V": -164.4, "PW6B95-D3(BJ)": -167.1, "PBE0-D3(BJ)": -162.5, "r²SCAN-D4": -159.5, "range": "7.6 kJ/mol, 5% of their mean size", "signs": "agree"}, "entropy_at_298_K_J_mol_K": -210.7, "parting": ["Al–C 3.83 Å, order 0.00", "Si–Cl 3.37 Å, order 0.07"], "forming": ["Al–Cl 2.17 Å, order 0.94", "Si–C 1.83 Å, order 1.26"], "other_bonds_between_the_two": ["Al–O 1.97 Å, order 0.46"], "charge_on_the_first_reactants_atoms_e": 0.0}, {"what": "the reactants' complex", "enthalpy_over_the_free_reactants_at_298_K_kJ_mol": {"ωB97M-V": -54.1, "PW6B95-D3(BJ)": -59.2, "PBE0-D3(BJ)": -51.9, "r²SCAN-D4": -49.0, "range": "10.2 kJ/mol, 19% of their mean size", "signs": "agree"}, "entropy_at_298_K_J_mol_K": -207.5, "parting": ["Al–C 1.98 Å, order 1.03", "Si–Cl 2.04 Å, order 1.21"], "forming": ["Al–Cl 4.93 Å, order 0.00", "Si–C 3.39 Å, order 0.03"], "other_bonds_between_the_two": ["Al–O 2.06 Å, order 0.33"], "charge_on_the_first_reactants_atoms_e": -0.2}]}], "rates": {"°C": [100, 200, 300, 400], "log10_rate_constant_cm3_per_molecule_and_s": {"ωB97M-V": [-27.2, -24.8, -23.3, -22.1], "PW6B95-D3(BJ)": [-25.9, -23.8, -22.4, -21.4], "PBE0-D3(BJ)": [-26.3, -24.2, -22.7, -21.6], "r²SCAN-D4": [-26.7, -24.4, -22.9, -21.8], "range": [1.3, 1.0, 0.9, 0.7]}, "ωB97M-V_log10_chance_per_collision": [-17.6, -15.4, -13.8, -12.7], "ωB97M-V_limited_at_300_°C_by": "a saddle", "ωB97M-V_tunnelling_factor_at_the_highest_saddle": [1.0, 1.0, 1.0, 1.0]}, "run_times": ["search over shapes, conformers and spins, with the learned potential OrbMol-v2, 4 runs (10 to 20 atoms): 26 to 109 s each on 4 vCPUs (AMD EPYC, Intel Xeon).", "ωB97X-D3(BJ) relaxations and vibrations, and single points in four functionals, in PySCF, 2 runs (10 to 13 atoms): 141 to 320 s each on 4 vCPUs (AMD EPYC).", "ωB97X-D3(BJ) relaxations and vibrations, and single points in four functionals, in PySCF, 2 runs (17 to 20 atoms): 697 to 846 s each on 16 vCPUs (AMD EPYC).", "search for a reaction's path, with the learned potential OrbMol-v2, 2 runs (30 atoms): 818 to 1,121 s each on 16 vCPUs (AMD EPYC, Intel Xeon).", "ωB97X-D3(BJ) saddle search and vibrations, and single points in four functionals, in PySCF (30 atoms): 4,022 s on 32 vCPUs (Intel Xeon).", "ωB97X-D3(BJ) relaxation of a complex, its vibrations, and single points in four functionals, in PySCF, 2 runs (30 atoms): 3,183 to 4,679 s each on 32 vCPUs (AMD EPYC, Intel Xeon).", "CCSD(T) in a triple-zeta basis, and MP2 in that and a quadruple-zeta one, in PySCF, 2 runs (10 to 13 atoms): 167 to 398 s each on 8 vCPUs (AMD EPYC).", "CCSD(T) in a triple-zeta basis, and MP2 in that and a quadruple-zeta one, in PySCF, 2 runs (17 to 20 atoms): 2,468 to 6,911 s each on 32 vCPUs (AMD EPYC)."]}